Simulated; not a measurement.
{"material": "C2/m Ta₂Te₃(20-1) on R-3 CaPtF₆(10-11)", "family": "metals on semiconductors and insulators", "design": {"substrate": "CaPtF6", "film": "Ta2Te3", "fit": 1}, "method": "Our DFT code. r²SCAN+rVV10 with PAW at 480 eV and a dipole correction, on two stoichiometric slabs that meet at one interface, in vacuum. A metal's slab is about 12 Å thick, and another's about 18 to 22 Å, or less in the densest crystals. The learned potential PET-MAD, with D3, thins the strained film, relaxes each slab's far face, and searches the placings of a few stored endings. It moves a magnetic metal, and some other magnets, only as a whole, and those thin as a usual metal does. For up to three pairs of endings, DFT then relaxes up to 6 Å on each side of the interface, with the rest of the film rigid, and the same atoms of each slab alone. The values are those of the pair with the highest work of separation less the cost of its two cuts, which is the potential's less what the bare slabs gain in DFT. Band edges are the unstrained bulk crystals' in HSE06, plus spin–orbit shifts from r²SCAN in VASP where an element is as heavy as Cu (in a magnet, only with Se, Br, Te or I). They are lined up by the atoms' potentials in each slab's middle, and followed to the interface along any field there. Where a metal's carriers enter r²SCAN's own bands, they are read just behind the relaxed atoms. The crystals were relaxed once beforehand in VASP's r²SCAN+rVV10, and PET-MAD ranked their faces.", "check_against_measurements": {"summary": "The barriers were compared with published measurements on 249 pairs, whatever face was measured and with a pair's two barriers related by its measured gap, and were 0.45 eV off for electrons and 0.53 for holes (root mean square), with the largest misses on wide gaps. Their differences between two substrates under one metal beat predicting none, though for electrons only narrowly without the gaps of over 5 eV, but those between two metals on one substrate didn't: they were 0.44 eV off against 0.38, though 70% of those measured at 0.2 eV or more had the right sign. The works were compared with those of 62 pairs, mostly from liquid drops on ceramics or glass and then raised by 28% (the median by which the solid metals' calculated surface energies exceed their liquids' measured surface tensions), and were 0.76 J/m² too high on average, most of all on nitrides, SiC and diamond, and their differences were worse than predicting none (1.04 against 0.54 J/m²). The dipole is unchecked. Where two metals' barriers were calculated to differ by 0.65 eV or more, the measured difference was typically a third of that, so a ranking of metals is the calculation's, and may not hold in real contacts. The 25 electron barriers that were calculated at 0.6 eV or less, with 1.5 eV or more for holes, were 0.5 eV too low on average. About a fifth of the library was added after this comparison: most of its magnets, ordered alloys and semimetals, every crystal of over 24 atoms, and those with Pr, Nd or a noble gas. Eleven electron barriers with those metals, seven of them Cr's, were then 0.77 eV off, or 0.43 without Cr on BN, which was 2.2 eV too low. Three more were stopped unfinished.", "properties": {"electron barrier": {"bar": "missed, with an error in a change of substrate of 0.63 eV, against a bar of 0.40 and 1.31 for predicting no change", "least_change_taken_as_resolved": "0.65 eV"}, "hole barrier": {"bar": "missed, with an error in a change of substrate of 0.80 eV, against a bar of 0.40 and 1.71 for predicting no change", "least_change_taken_as_resolved": "0.8 eV"}}, "failed": {"a barrier's change between two metals on one substrate": "an error of 0.44 eV, against a bar of 0.40 and 0.38 for predicting no change", "work of separation": "an error in a change of 1.04 J/m², against a bar of 0.45 and 0.54 for predicting no change"}}, "known_limit": "Against measurements of liquid metals on crystals with a gap, this method's works of separation did worse than predicting no change. They are those of ideal, clean faces, and can be many times the measured ones, above all on diamond, SiC and nitrides. Our DFT code often warns that a k-mesh, which is shifted off Γ, lacks the crystal's symmetry. For 107 bulk crystals with that warning, the HSE06 gaps were within 0.1 eV of VASP's. Its effect on the slabs is untested.", "no_result": "In the learned potential PET-MAD the two crystals' atoms mix at once, so the search found no abrupt interface.", "run_times": ["HSE06 band edges of a bulk crystal in our DFT code (8 atoms): 7 s on 16 vCPUs (AMD EPYC).", "r²SCAN+rVV10 potentials and edges of a bulk crystal in our DFT code (8 atoms): 10 s on 16 vCPUs (Intel Xeon)."]}